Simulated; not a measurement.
{"series": "Ordered monolayers: R = octyl; bare Co(0001); 3.81 molecules per nm²", "what_changes": "the head", "about": "These values are gathered from the members' own records, and the series may have further members that aren't given here. A pair of members is compared in the methods that have both. The methods disagree on it if two put it in opposite orders, each by more than any stated margin, and it's otherwise too close to tell if one is within that margin. Signs are counted likewise. A percentage is null where the mean size is within the margin. Agreement between methods doesn't show that they're right.", "quantities": [{"quantity": "the energy of the equation, per molecule, in eV", "methods_and_checks": ["Plane-wave PAW DFT in VASP 6.6.1, at 0 K with no vibrations. rev-vdW-DF2 relaxed the structures, and r²SCAN+rVV10, optB88-vdW and BEEF-vdW are single points on those. These calculations missed our marks against measured monolayers, as their changes of work function are off by 69 to 87%, mostly too negative, and their energies are unchecked. A second, harder search of 55 random layers found a packing over 0.1 eV lower for 3 of them, by up to 0.3 eV (16%). It moved their changes of work function, which depend strongly on the packing, by about 0.14 eV (12%) on average, and by up to 1.6 eV."], "members": [{"member": "R–COOH → RCOO* + ½ H₂", "rev-vdW-DF2": -1.64, "r²SCAN+rVV10": -1.7, "optB88-vdW": -2.0, "BEEF-vdW": -1.29}, {"member": "R–C≡CH → RCC* + ½ H₂", "rev-vdW-DF2": -2.64, "r²SCAN+rVV10": -2.58, "optB88-vdW": -2.71, "BEEF-vdW": -1.75}, {"member": "R–NH₂ → RNH₂*", "rev-vdW-DF2": -1.41, "r²SCAN+rVV10": -1.51, "optB88-vdW": -1.69, "BEEF-vdW": -0.77}, {"member": "R–OH → RO* + ½ H₂", "rev-vdW-DF2": -1.45, "r²SCAN+rVV10": -1.63, "optB88-vdW": -1.73, "BEEF-vdW": -1.06}, {"member": "R–PO(OH)₂ → RPO₃* + H₂", "rev-vdW-DF2": -1.51, "r²SCAN+rVV10": -1.6, "optB88-vdW": -1.88, "BEEF-vdW": -0.92}, {"member": "R–PO(OH)₂ → RPO₃H* + ½ H₂", "rev-vdW-DF2": -2.22, "r²SCAN+rVV10": -2.47, "optB88-vdW": -2.6, "BEEF-vdW": -1.49}, {"member": "R–SH → RS* + ½ H₂", "rev-vdW-DF2": -2.32, "r²SCAN+rVV10": -2.31, "optB88-vdW": -2.49, "BEEF-vdW": -1.73}, {"member": "R–SO₃H → RSO₃* + ½ H₂", "rev-vdW-DF2": -1.81, "r²SCAN+rVV10": -1.98, "optB88-vdW": -2.23, "BEEF-vdW": -1.27}], "agreement": {"margin": 0.1, "all methods": {"on_each_member's_sign": {"agree": 8, "disagree": 0}, "on_each_pair's_order": {"agree": 20, "disagree": 2, "too_close_to_tell": 6}}, "r²SCAN+rVV10 against rev-vdW-DF2": {"on_each_member's_sign": {"agree": 8, "disagree": 0}, "on_each_pair's_order": {"agree": 22, "disagree": 0, "too_close_to_tell": 6}, "mean_difference": -0.0975, "mean_absolute_difference_as_percent_of_the_mean_size": 6.1, "mean_absolute_difference_in_changes_between_members_as_percent_of_their_mean_size": 22.7}, "optB88-vdW against rev-vdW-DF2": {"on_each_member's_sign": {"agree": 8, "disagree": 0}, "on_each_pair's_order": {"agree": 24, "disagree": 0, "too_close_to_tell": 4}, "mean_difference": -0.291, "mean_absolute_difference_as_percent_of_the_mean_size": 15.5, "mean_absolute_difference_in_changes_between_members_as_percent_of_their_mean_size": 25.2}, "BEEF-vdW against rev-vdW-DF2": {"on_each_member's_sign": {"agree": 8, "disagree": 0}, "on_each_pair's_order": {"agree": 22, "disagree": 0, "too_close_to_tell": 6}, "mean_difference": 0.59, "mean_absolute_difference_as_percent_of_the_mean_size": 31.5, "mean_absolute_difference_in_changes_between_members_as_percent_of_their_mean_size": 37.9}}}, {"quantity": "the change of work function, in eV", "methods_and_checks": ["Plane-wave PAW DFT in VASP 6.6.1, at 0 K with no vibrations. rev-vdW-DF2 relaxed the structures, and r²SCAN+rVV10, optB88-vdW and BEEF-vdW are single points on those. These calculations missed our marks against measured monolayers, as their changes of work function are off by 69 to 87%, mostly too negative, and their energies are unchecked. A second, harder search of 55 random layers found a packing over 0.1 eV lower for 3 of them, by up to 0.3 eV (16%). It moved their changes of work function, which depend strongly on the packing, by about 0.14 eV (12%) on average, and by up to 1.6 eV."], "members": [{"member": "R–COOH → RCOO* + ½ H₂", "rev-vdW-DF2": -1.41, "r²SCAN+rVV10": -1.48, "optB88-vdW": -1.35, "BEEF-vdW": -1.24}, {"member": "R–C≡CH → RCC* + ½ H₂", "rev-vdW-DF2": -1.24, "r²SCAN+rVV10": -1.31, "optB88-vdW": -1.2, "BEEF-vdW": -1.07}, {"member": "R–NH₂ → RNH₂*", "rev-vdW-DF2": -2.59, "r²SCAN+rVV10": -2.68, "optB88-vdW": -2.57, "BEEF-vdW": -2.52}, {"member": "R–OH → RO* + ½ H₂", "rev-vdW-DF2": -1.85, "r²SCAN+rVV10": -1.86, "optB88-vdW": -1.8, "BEEF-vdW": -1.69}, {"member": "R–PO(OH)₂ → RPO₃* + H₂", "rev-vdW-DF2": -0.86, "r²SCAN+rVV10": -0.81, "optB88-vdW": -0.78, "BEEF-vdW": -0.61}, {"member": "R–PO(OH)₂ → RPO₃H* + ½ H₂", "rev-vdW-DF2": -1.47, "r²SCAN+rVV10": -1.55, "optB88-vdW": -1.43, "BEEF-vdW": -1.32}, {"member": "R–SH → RS* + ½ H₂", "rev-vdW-DF2": -1.91, "r²SCAN+rVV10": -2.02, "optB88-vdW": -1.86, "BEEF-vdW": -1.74}, {"member": "R–SO₃H → RSO₃* + ½ H₂", "rev-vdW-DF2": -0.54, "r²SCAN+rVV10": -0.59, "optB88-vdW": -0.48, "BEEF-vdW": -0.37}], "agreement": {"margin": 0.3, "all methods": {"on_each_member's_sign": {"agree": 8, "disagree": 0}, "on_each_pair's_order": {"agree": 23, "disagree": 0, "too_close_to_tell": 5}}, "r²SCAN+rVV10 against rev-vdW-DF2": {"on_each_member's_sign": {"agree": 8, "disagree": 0}, "on_each_pair's_order": {"agree": 23, "disagree": 0, "too_close_to_tell": 5}, "mean_difference": -0.0538, "mean_absolute_difference_as_percent_of_the_mean_size": 4.5, "mean_absolute_difference_in_changes_between_members_as_percent_of_their_mean_size": 7.5}, "optB88-vdW against rev-vdW-DF2": {"on_each_member's_sign": {"agree": 8, "disagree": 0}, "on_each_pair's_order": {"agree": 23, "disagree": 0, "too_close_to_tell": 5}, "mean_difference": 0.05, "mean_absolute_difference_as_percent_of_the_mean_size": 3.4, "mean_absolute_difference_in_changes_between_members_as_percent_of_their_mean_size": 2.7}, "BEEF-vdW against rev-vdW-DF2": {"on_each_member's_sign": {"agree": 8, "disagree": 0}, "on_each_pair's_order": {"agree": 23, "disagree": 0, "too_close_to_tell": 5}, "mean_difference": 0.164, "mean_absolute_difference_as_percent_of_the_mean_size": 11.0, "mean_absolute_difference_in_changes_between_members_as_percent_of_their_mean_size": 6.5}}}]}